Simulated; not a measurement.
{"material": "amorphous Si₆₃Sc₂₇Ti₁₀ oxynitride with 19% N", "family": "silicate, aluminate and oxynitride glasses", "design": {"Al": 0, "Mg": 0, "Sr": 0, "La": 0, "Y": 0, "Sc": 27, "Ta": 0, "Ti": 10, "nitrogen": 19}, "nominal_atomic_percent": {"Si": 23.31, "Sc": 9.99, "Ti": 3.7, "O": 51.03, "N": 11.97}, "method": "One small cell of this glass, which a learned potential quenched from the melt. r²SCAN in the DFT code relaxed the atoms without spin, in a cell whose volume the potential had set, and HSE06 was run on the result. A gap lies between a cell's highest filled and lowest empty levels at Γ, so tail and defect states count. The formation energy is from the elements' crystals and O₂ and N₂ molecules, with no correction. The quench is many orders of magnitude faster than any real melt's, and the glass has no hydrogen or pores, so a deposited film may be denser or lighter. This composition may crystallise, unmix or lose nitrogen when it is really melted.", "check_against_measurements": "None of these values has been checked against measurements.", "atoms_in_the_cell": {"N": 10, "O": 41, "Sc": 8, "Si": 19, "Ti": 3}, "shows_crystalline_order": false, "formation_energy_ev_per_atom": -2.708, "r2scan_gap_ev": 3.161, "hse06_gap_ev": 4.379, "relaxation": {"converged": true, "steps": 8, "energy_change_ev": -0.143, "largest_force_left_ev_per_angstrom": 0.025}, "structure_from_the_learned_potential": {"cubic_cell_side_angstrom": 10.197, "positions_angstrom": {"N": [[4.325, 1.824, 3.085], [3.652, 8.404, 7.72], [0.677, 2.096, 5.837], [5.06, 3.805, 0.907], [4.599, 9.452, 4.251], [9.852, 1.322, 3.319], [8.384, 5.817, 4.865], [8.555, 8.265, 6.181], [2.708, 9.865, 9.443], [6.87, 5.853, 9.758]], "O": [[0.184, 5.404, 3.235], [6.075, 4.41, 4.685], [6.353, 9.763, 6.424], [0.952, 9.184, 7.193], [8.737, 0.665, 6.294], [2.121, 6.291, 7.507], [0.563, 7.331, 4.695], [2.103, 0.481, 4.186], [1.677, 7.63, 1.844], [3.917, 2.631, 8.236], [0.803, 0.632, 0.839], [9.063, 7.485, 0.801], [6.826, 1.545, 8.254], [8.053, 9.324, 8.607], [5.431, 9.705, 9.155], [8.43, 0.654, 1.499], [3.114, 3.602, 5.832], [7.117, 0.449, 3.927], [5.655, 1.153, 0.903], [1.738, 2.992, 3.386], [6.852, 6.603, 7.162], [10.054, 3.018, 1.087], [2.911, 0.727, 6.969], [1.574, 3.922, 8.252], [6.309, 7.491, 4.705], [3.927, 6.895, 5.584], [6.488, 4.063, 7.754], [3.119, 9.973, 1.882], [0.481, 4.993, 6.039], [4.225, 6.984, 3.029], [9.117, 9.006, 3.453], [7.712, 3.117, 10.0], [9.868, 5.913, 8.453], [8.926, 2.964, 7.581], [7.634, 4.346, 2.592], [4.532, 5.769, 8.075], [3.079, 2.083, 0.637], [2.552, 5.16, 0.892], [5.297, 1.579, 5.622], [8.382, 3.093, 4.982], [4.157, 7.639, 0.19]], "Sc": [[1.126, 4.189, 1.992], [8.531, 7.186, 9.198], [7.056, 0.465, 9.981], [0.078, 9.096, 5.427], [10.008, 7.439, 2.443], [4.583, 3.194, 4.61], [4.942, 1.007, 7.62], [3.514, 4.012, 9.588]], "Si": [[2.369, 9.592, 7.754], [8.51, 0.256, 3.166], [6.183, 5.588, 8.247], [3.545, 0.333, 3.365], [5.868, 0.202, 4.955], [9.218, 2.272, 6.132], [4.73, 7.701, 4.395], [4.106, 8.828, 9.323], [4.627, 2.239, 1.464], [1.068, 1.794, 4.212], [0.869, 5.29, 7.613], [3.582, 6.822, 7.161], [7.913, 9.576, 6.995], [7.513, 7.034, 5.701], [2.405, 0.547, 0.634], [7.611, 4.381, 4.245], [10.103, 5.853, 4.802], [7.528, 3.008, 8.401], [9.903, 1.531, 1.598]], "Ti": [[2.298, 2.624, 6.997], [6.847, 4.422, 0.863], [3.19, 6.833, 1.526]]}}, "structure_relaxed_by_dft": {"cubic_cell_side_angstrom": 10.197, "positions_angstrom": {"N": [[4.351, 1.841, 3.112], [3.631, 8.403, 7.746], [0.658, 2.089, 5.833], [5.107, 3.788, 0.903], [4.591, 9.46, 4.276], [9.848, 1.39, 3.303], [8.381, 5.799, 4.851], [8.533, 8.246, 6.174], [2.728, 9.9, 9.451], [6.859, 5.852, 9.729]], "O": [[0.192, 5.442, 3.217], [6.06, 4.422, 4.648], [6.334, 9.733, 6.425], [0.934, 9.195, 7.217], [8.715, 0.641, 6.302], [2.1, 6.305, 7.464], [0.555, 7.333, 4.726], [2.108, 0.521, 4.17], [1.661, 7.659, 1.785], [3.897, 2.625, 8.27], [0.835, 0.649, 0.87], [9.038, 7.429, 0.815], [6.799, 1.535, 8.289], [8.044, 9.293, 8.604], [5.432, 9.7, 9.157], [8.463, 0.663, 1.479], [3.082, 3.536, 5.834], [7.122, 0.437, 3.912], [5.703, 1.147, 0.936], [1.75, 3.022, 3.374], [6.799, 6.586, 7.107], [10.088, 3.05, 1.055], [2.911, 0.725, 6.973], [1.561, 3.916, 8.227], [6.319, 7.501, 4.651], [3.964, 6.896, 5.602], [6.48, 4.05, 7.737], [3.16, 9.973, 1.888], [0.473, 4.967, 6.014], [4.186, 6.99, 3.052], [9.18, 9.044, 3.445], [7.707, 3.133, 9.996], [9.859, 5.911, 8.419], [8.898, 2.938, 7.578], [7.646, 4.328, 2.578], [4.513, 5.754, 8.084], [3.125, 2.092, 0.687], [2.589, 5.166, 0.919], [5.335, 1.584, 5.644], [8.343, 3.071, 4.986], [4.161, 7.63, 0.199]], "Sc": [[1.134, 4.211, 1.994], [8.531, 7.164, 9.208], [7.047, 0.425, 9.996], [0.046, 9.064, 5.454], [10.012, 7.467, 2.436], [4.599, 3.189, 4.632], [4.92, 1.014, 7.641], [3.564, 3.998, 9.639]], "Si": [[2.354, 9.594, 7.768], [8.541, 0.285, 3.153], [6.174, 5.58, 8.21], [3.556, 0.352, 3.374], [5.886, 0.199, 4.957], [9.195, 2.249, 6.129], [4.731, 7.704, 4.397], [4.094, 8.829, 9.34], [4.674, 2.23, 1.492], [1.064, 1.825, 4.205], [0.856, 5.282, 7.582], [3.574, 6.824, 7.168], [7.891, 9.556, 7.002], [7.503, 7.015, 5.669], [2.429, 0.562, 0.657], [7.604, 4.367, 4.223], [10.1, 5.852, 4.79], [7.508, 2.994, 8.402], [9.913, 1.574, 1.588]], "Ti": [[2.277, 2.611, 7.017], [6.863, 4.446, 0.848], [3.167, 6.86, 1.528]]}}, "run_times": ["a learned potential's quench at 7 K/ps in LAMMPS, 4 melts to a run, 4 runs (400 atoms): 3,738 to 4,375 s each on 4 vCPUs (AMD EPYC).", "a learned potential's quench of 6 small cells in LAMMPS (81 atoms): 361 s on 4 vCPUs (AMD EPYC).", "r²SCAN relaxation, 6 runs (79 to 81 atoms): 25 to 68 s each on 16 vCPUs (AMD EPYC, Intel Xeon).", "r²SCAN single point, 6 runs (79 to 81 atoms): 6 to 19 s each on 16 vCPUs (AMD EPYC, Intel Xeon).", "HSE06 single point, 6 runs (79 to 81 atoms): 13 to 21 s each on 16 vCPUs (AMD EPYC)."]}